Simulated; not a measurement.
{"material": "P-4m2 AlGaAs₂(100) [zincblende (110)] on R-3m BaGeF₆(11-20)", "family": "junctions of semiconductors and insulators", "design": {"substrate": "BaGeF6", "film": "AlGaAs2", "fit": 1}, "method": "One abrupt interface between two stoichiometric slabs in vacuum, at 0 K, with the film strained to the substrate. Indices are on the axes of each space group's standard setting. Each crystal was relaxed beforehand in r²SCAN+rVV10 in VASP. The learned potential PET-MAD ranked its faces and endings, and with D3 chose the arrangement, and but for magnetic metals and some other magnets set the film's thinning and inner displacements and each slab's far face, which DFT holds as they are. r²SCAN+rVV10 in our DFT code (PAW, 480 eV, dipole correction) relaxed up to 6 Å on each side of the interface, and the same atoms of each slab alone, for up to three pairs of endings. The values are those of the pair with the highest work of separation less the cost of its two cuts, which is the potential's less what the bare slabs gain in DFT. Band edges are those of the unstrained bulk crystals in HSE06, plus any spin–orbit shift from r²SCAN in VASP, lined up by the atoms' potentials in each slab's middle, and followed to the interface along any field there.", "check_against_measurements": {"summary": "The valence offsets were compared with published measurements on 103 pairs, whatever face was measured, and the conduction offsets on 40, many of them derived from measured gaps. They were 0.91 and 0.93 eV off (root mean square). Half of the valence offsets were within 0.38 eV, but 19 missed by over 1 eV, and the worst by 3.9 eV. Sorted afterwards, those with a face that is said to be made neutral by a partly filled plane, or with a warning of a field, did no better than predicting no change, and those with a gap of over 6 eV were about 1.2 eV off. The work and the dipole are unchecked. About a fifth of the library was added after this comparison: most of its magnets, ordered alloys and semimetals, every crystal of over 24 atoms, and those with Pr, Nd or a noble gas.", "properties": {"valence offset": {"bar": "missed, with a mean error in a change of 0.92 eV, against a bar of 0.35 and 1.76 for predicting no change", "least_change_taken_as_resolved": "0.95 eV"}, "conduction offset": {"bar": "missed, with a mean error in a change of 0.70 eV, against a bar of 0.35 and 1.42 for predicting no change", "least_change_taken_as_resolved": "0.95 eV"}}}, "warnings": ["Under this face, AlGaAs₂'s ordered cell has planes with unlike shares of Ga and Al, where a random alloy's are alike. So its bare levels and the values belong to this ordering and ending, and needn't be the alloy's.", "AlGaAs₂ is a small ordered cell, which stands for a crystal whose mixed atoms are usually disordered. Its gap and band edges may differ from a random one's by a few tenths of an eV.", "Nothing tests how far the two crystals would react in time, or whether this interface could be grown. Other faces, endings or oxygen contents can give very different values."], "substrate": {"formula": "BaGeF6", "space_group": "R-3m", "lattice_lengths_A": [7.271, 7.271, 7.058], "face": "(11-20)", "cells_in_the_ending": 1, "outer_planes_before_relaxing": "F₂, BaGeF₂ at 1.3 Å, F₂ at 2.5 Å", "on_the_relaxed_bare_face": "each element's outermost atom lies at a depth of 0.0 Å for F, 1.2 Å for Ge and 1.4 Å for Ba", "hse06_gap_eV": 8.56, "r2scan_rvv10_gap_without_spin_orbit_coupling_eV": 7.0, "spin_orbit_coupling_included": true, "bare_ionisation_energy_eV": 10.69, "bare_electron_affinity_eV": 2.14}, "film": {"formula": "AlGaAs2", "space_group": "P-4m2", "lattice_lengths_A": [3.996, 3.996, 5.672], "face": "(100)", "cells_in_the_ending": 1, "outer_planes_before_relaxing": "AlAs, GaAs at 2.0 Å", "on_the_relaxed_bare_face": "each element's outermost atom lies at a depth of 0.0 Å for As, 0.6 Å for Al and 2.1 Å for Ga", "note": "The lattice lengths are the unstrained crystal's, and the bare levels the strained film's.", "hse06_gap_eV": 1.75, "r2scan_rvv10_gap_without_spin_orbit_coupling_eV": 1.46, "spin_orbit_coupling_included": true, "bare_ionisation_energy_eV": 5.49, "bare_electron_affinity_eV": 3.74}, "fit": "5 cells of AlGaAs₂(100) on 4 of BaGeF₆(11-20), with [011] along [0001], in 118.5 Å² and 280 atoms; the film is strained by +2.8% and +1.7% in the plane and −1.1% along its normal", "values": {"valence_offset_eV": 6.16, "conduction_offset_eV": -0.64, "work_of_separation_J_per_m2": 0.23, "shortest_distance_across_A": 1.9, "interface_dipole_eV": 0.95, "alignment": "straddling (type I), with the lower conduction edge in AlGaAs₂ and the higher valence edge in AlGaAs₂"}, "standard_errors": {}, "definitions": {"valence_offset_eV": "The film's valence edge less the substrate's.", "conduction_offset_eV": "The film's conduction edge less the substrate's.", "work_of_separation_J_per_m2": "The energy to part the interface into two relaxed slabs, with the film still strained.", "shortest_distance_across_A": "The shortest distance between an atom of the substrate and one of the film.", "interface_dipole_eV": "How far joining raises the film's levels against the substrate's, from where a common vacuum level puts them."}, "search": ["the learned potential PET-MAD, with D3's dispersion, relaxed 32 placings of 2 pairs of endings, and has a work of separation of 0.35 J/m² for this one", "BaGeF₆ ends, before relaxing and in one cell of its face, in F₂, BaGeF₂ at 1.3 Å, F₂ at 2.5 Å", "AlGaAs₂ ends, before relaxing and in one cell of its face, in AlAs, GaAs at 2.0 Å", "AlGaAs₂'s indices are on its ordered cell's axes, and its (100) is the (110) face of its parent zincblende"], "other_endings": ["in the same DFT with AlGaAs₂ ending in GaAs, AlAs at 2.0 Å, which ranks 0.05 J/m² behind: valence offset +5.07 eV, conduction offset −1.74 eV, dipole −0.03 eV and work of separation 0.18 J/m², with a bare ionisation energy of 5.60 eV for AlGaAs₂ and Ga–F nearest across (its joined cell's furthest atom, of Ga, moved 0.68 Å)"], "bonding": "shortest distance across 1.90 Å (Al–F, the film's atom first); contacts within 1.17 times their covalent radii and 0.7 Å of both atoms' shortest: Al–F 1.7 per nm² at 1.90–1.95 Å, As–Ba 1.7 per nm² at 3.50–3.81 Å", "structure": {"cell_A": [[3.451, 6.157, 0.0], [-15.798, 6.157, 0.0], [0.0, 0.0, 56.0]], "symbols": "F F Ba Ge F F F F F F Ba Ge F F F F F F Ba Ge F F F F F F Ba Ge F F F F F F Ba Ge F F F F F F Ba Ge F F F F F F Ba Ge F F F F F F Ba Ge F F F F F F Ba Ge F F F F F F Ba Ge F F F F F F Ba Ge F F F F F F Ba Ge F F F F F F Ba Ge F F F F F F Ba Ge F F F F F F Ba Ge F F F F F F Ba Ge F F F F F F Ba Ge F F F F F F Ba Ge F F F F F F Ba Ge F F F F F F Ba Ge F F F F Ga As Al As Ga As Al As Ga As Al As Ga As Al As Ga As Al As Ga As Al As Ga As Al As Ga As Al As Ga As Al As Ga As Al As Ga As Al As Ga As Al As Ga As Al As Ga As Al As Ga As Al As Ga As Al As Ga As Al As Ga As Al As Ga As Al As Ga As Al As Ga As Al As Ga As Al As Ga As Al As Ga As Al As Ga As Al As Ga As Al As Ga As Al As Ga As Al As Ga As Al As Ga As Al As", "substrate_atoms": 160, "positions_from_the_learned_potential_A": [[-8.14, 9.94, 7.26], [-10.38, 8.53, 7.26], [-6.17, 6.15, 8.61], [-9.26, 9.23, 8.44], [-8.43, 7.61, 8.47], [-10.08, 10.86, 8.47], [-10.37, 8.62, 9.75], [-8.15, 9.85, 9.75], [-7.43, 6.74, 10.96], [-11.09, 11.73, 10.96], [-6.85, 9.23, 12.15], [-8.58, 6.16, 12.22], [-9.21, 10.67, 12.2], [-9.31, 7.8, 12.2], [-11.1, 11.73, 13.46], [-7.42, 6.74, 13.46], [-8.1, 9.82, 14.59], [-10.42, 8.65, 14.59], [-6.17, 6.16, 15.84], [-9.26, 9.24, 15.84], [-8.52, 7.59, 15.84], [-10.0, 10.88, 15.84], [-10.42, 8.65, 17.09], [-8.1, 9.82, 17.09], [-7.42, 6.74, 18.22], [-11.1, 11.73, 18.22], [-6.84, 9.24, 19.41], [-8.59, 6.17, 19.45], [-9.19, 10.71, 19.57], [-9.31, 7.81, 19.47], [-11.09, 11.79, 20.75], [-7.47, 6.77, 20.74], [-7.86, 9.97, 22.37], [-10.13, 8.82, 21.88], [-10.88, 6.35, 23.03], [-9.22, 9.35, 23.33], [-8.43, 7.73, 23.42], [-9.87, 11.02, 23.35], [-10.53, 8.74, 24.34], [-8.26, 9.89, 24.97], [-6.78, 3.78, 7.26], [-5.57, 8.53, 7.26], [-1.36, 6.15, 8.61], [-4.45, 9.23, 8.44], [-3.62, 7.61, 8.47], [-8.72, 4.7, 8.47], [-5.56, 8.62, 9.75], [-6.79, 3.69, 9.75], [-2.62, 6.74, 10.96], [-9.73, 5.57, 10.96], [-5.49, 3.08, 12.15], [-3.77, 6.16, 12.22], [-7.85, 4.51, 12.2], [-4.5, 7.8, 12.2], [-9.74, 5.57, 13.46], [-2.61, 6.74, 13.46], [-6.74, 3.67, 14.59], [-5.61, 8.65, 14.59], [-1.36, 6.16, 15.84], [-7.9, 3.08, 15.84], [-3.71, 7.59, 15.84], [-8.63, 4.73, 15.84], [-5.61, 8.65, 17.09], [-6.74, 3.67, 17.09], [-2.61, 6.74, 18.22], [-9.74, 5.57, 18.22], [-5.51, 3.08, 19.4], [-3.76, 6.16, 19.46], [-7.86, 4.53, 19.46], [-4.51, 7.79, 19.48], [-9.75, 5.59, 20.72], [-2.61, 6.76, 20.71], [-6.86, 3.63, 21.7], [-5.64, 8.61, 21.83], [-6.19, 6.14, 22.99], [-4.46, 9.2, 23.06], [-3.72, 7.53, 23.07], [-8.65, 4.72, 23.15], [-5.57, 8.59, 24.31], [-6.6, 3.68, 24.09], [-12.96, 9.94, 7.26], [0.61, 2.37, 7.26], [-10.98, 6.15, 8.61], [-14.07, 9.23, 8.44], [-13.24, 7.61, 8.47], [0.9, 4.7, 8.47], [0.62, 2.46, 9.75], [-12.96, 9.85, 9.75], [-12.24, 6.74, 10.96], [-0.1, 5.57, 10.96], [-11.67, 9.23, 12.15], [-13.39, 6.16, 12.22], [1.78, 4.51, 12.2], [-14.12, 7.8, 12.2], [-0.11, 5.57, 13.46], [-12.23, 6.74, 13.46], [-12.91, 9.82, 14.59], [0.57, 2.49, 14.59], [-10.99, 6.16, 15.84], [1.73, 3.08, 15.84], [-13.34, 7.59, 15.84], [0.99, 4.73, 15.84], [0.57, 2.49, 17.09], [-12.91, 9.82, 17.09], [-12.23, 6.74, 18.22], [-0.11, 5.57, 18.22], [-11.67, 9.27, 19.41], [-13.39, 6.19, 19.47], [1.78, 4.53, 19.51], [-14.12, 7.83, 19.41], [-0.16, 5.55, 20.7], [-12.25, 6.83, 20.73], [-12.78, 9.84, 21.94], [0.75, 2.48, 21.71], [-0.02, 0.02, 23.11], [-14.05, 9.27, 23.08], [-13.25, 7.64, 23.24], [0.95, 4.75, 22.98], [0.46, 2.46, 24.12], [-13.11, 9.96, 24.43], [-1.97, 3.78, 7.26], [-4.21, 2.37, 7.26], [-12.34, 12.31, 8.61], [-3.09, 3.07, 8.44], [-2.26, 1.45, 8.47], [-3.91, 4.7, 8.47], [-4.19, 2.46, 9.75], [-1.97, 3.69, 9.75], [-1.26, 0.59, 10.96], [-4.92, 5.57, 10.96], [-0.68, 3.08, 12.15], [1.05, 6.16, 12.22], [-3.04, 4.51, 12.2], [-3.13, 1.64, 12.2], [-4.93, 5.57, 13.46], [-1.25, 0.59, 13.46], [-1.93, 3.67, 14.59], [-4.25, 2.49, 14.59], [-0.0, 0.0, 15.84], [-3.09, 3.08, 15.84], [-2.35, 1.43, 15.84], [-3.82, 4.73, 15.84], [-4.25, 2.49, 17.09], [-1.93, 3.67, 17.09], [-1.25, 0.59, 18.22], [-4.93, 5.57, 18.22], [-0.68, 3.06, 19.41], [1.03, 6.16, 19.47], [-3.02, 4.51, 19.51], [-3.16, 1.64, 19.53], [-4.89, 5.55, 20.75], [-1.32, 0.6, 20.78], [-2.2, 3.41, 22.09], [-4.51, 2.39, 22.59], [-1.47, 5.96, 23.01], [-3.17, 3.03, 23.56], [-2.56, 1.34, 23.73], [-3.93, 4.67, 23.51], [-4.18, 2.69, 25.23], [-1.9, 3.71, 24.55], [-3.57, 5.27, 48.07], [-3.72, 2.93, 48.74], [-4.91, 2.38, 46.65], [-1.84, 6.08, 46.56], [-3.2, 5.45, 44.58], [-3.62, 2.98, 44.61], [-4.92, 2.38, 42.62], [-1.86, 6.08, 42.62], [-3.2, 5.47, 40.64], [-3.6, 3.01, 40.64], [-4.92, 2.38, 38.66], [-1.86, 6.08, 38.66], [-3.2, 5.47, 36.69], [-3.6, 3.01, 36.69], [-4.92, 2.38, 34.71], [-1.86, 6.08, 34.71], [-3.2, 5.47, 32.73], [-3.6, 3.01, 32.73], [-4.94, 2.41, 30.72], [-1.88, 6.1, 30.74], [-3.16, 5.5, 28.68], [-3.58, 3.04, 28.76], [-4.97, 2.36, 26.84], [-1.91, 6.1, 26.65], [-5.35, 8.97, 48.07], [-5.5, 6.62, 48.74], [-6.69, 6.07, 46.65], [-7.07, 3.62, 46.56], [-4.98, 9.14, 44.58], [-5.39, 6.68, 44.61], [-6.7, 6.08, 42.62], [-7.09, 3.62, 42.62], [-4.98, 9.17, 40.64], [-5.38, 6.71, 40.64], [-6.7, 6.08, 38.66], [-7.09, 3.62, 38.66], [-4.98, 9.17, 36.69], [-5.38, 6.71, 36.69], [-6.7, 6.08, 34.71], [-7.09, 3.62, 34.71], [-4.98, 9.17, 32.73], [-5.38, 6.71, 32.73], [-6.71, 6.09, 30.76], [-7.12, 3.64, 30.78], [-5.0, 9.19, 28.76], [-5.34, 6.73, 28.79], [-7.09, 5.91, 27.33], [-7.1, 3.58, 26.83], [-12.36, 10.2, 48.07], [-12.51, 7.85, 48.74], [-13.7, 7.3, 46.65], [-10.63, 11.01, 46.56], [-11.99, 10.38, 44.58], [-12.4, 7.91, 44.61], [-13.71, 7.31, 42.62], [-10.65, 11.01, 42.62], [-11.99, 10.4, 40.64], [-12.39, 7.94, 40.64], [-13.71, 7.31, 38.66], [-10.65, 11.01, 38.66], [-11.99, 10.4, 36.69], [-12.39, 7.94, 36.69], [-13.71, 7.31, 34.71], [-10.65, 11.01, 34.71], [-11.99, 10.4, 32.73], [-12.39, 7.94, 32.73], [-13.7, 7.32, 30.76], [-10.65, 11.02, 30.76], [-11.94, 10.44, 28.71], [-12.32, 7.97, 28.81], [-14.06, 7.18, 27.35], [-10.79, 11.04, 26.65], [-10.58, 6.51, 48.07], [-7.28, 10.31, 48.74], [-8.47, 9.76, 46.65], [-8.85, 7.31, 46.56], [-10.21, 6.68, 44.58], [-10.62, 4.22, 44.61], [-8.48, 9.77, 42.62], [-8.87, 7.31, 42.62], [-10.21, 6.7, 40.64], [-10.61, 4.25, 40.64], [-8.48, 9.77, 38.66], [-8.87, 7.31, 38.66], [-10.21, 6.7, 36.69], [-10.61, 4.25, 36.69], [-8.48, 9.77, 34.71], [-8.87, 7.31, 34.71], [-10.21, 6.7, 32.73], [-10.61, 4.25, 32.73], [-8.48, 9.76, 30.7], [-8.89, 7.3, 30.74], [-10.19, 6.63, 28.7], [-10.67, 4.18, 28.64], [-8.76, 9.62, 26.75], [-9.03, 7.15, 26.61], [-1.79, 1.58, 48.07], [1.51, 5.39, 48.74], [0.32, 4.84, 46.65], [-0.06, 2.39, 46.56], [-1.43, 1.76, 44.58], [1.61, 5.45, 44.61], [0.31, 4.84, 42.62], [-0.08, 2.39, 42.62], [-1.42, 1.78, 40.64], [1.63, 5.48, 40.64], [0.31, 4.84, 38.66], [-0.08, 2.39, 38.66], [-1.42, 1.78, 36.69], [1.63, 5.48, 36.69], [0.31, 4.84, 34.71], [-0.08, 2.39, 34.71], [-1.42, 1.78, 32.73], [1.63, 5.48, 32.73], [0.28, 4.85, 30.77], [-0.08, 2.4, 30.81], [-1.44, 1.79, 28.84], [1.65, 5.47, 28.82], [-0.05, 4.66, 27.29], [-0.24, 2.29, 26.8]], "relaxed_positions_A": [[-8.14, 9.94, 7.26], [-10.38, 8.53, 7.26], [-6.17, 6.15, 8.61], [-9.26, 9.23, 8.44], [-8.43, 7.61, 8.47], [-10.08, 10.86, 8.47], [-10.37, 8.62, 9.75], [-8.15, 9.85, 9.75], [-7.43, 6.74, 10.96], [-11.09, 11.73, 10.96], [-6.85, 9.23, 12.15], [-8.58, 6.16, 12.22], [-9.21, 10.67, 12.2], [-9.31, 7.8, 12.2], [-11.1, 11.73, 13.46], [-7.42, 6.74, 13.46], [-8.1, 9.82, 14.59], [-10.42, 8.65, 14.59], [-6.17, 6.16, 15.84], [-9.26, 9.24, 15.84], [-8.52, 7.59, 15.84], [-10.0, 10.88, 15.84], [-10.42, 8.65, 17.09], [-8.1, 9.82, 17.09], [-7.42, 6.74, 18.22], [-11.1, 11.73, 18.22], [-6.86, 9.25, 19.48], [-8.59, 6.17, 19.46], [-9.19, 10.71, 19.54], [-9.31, 7.81, 19.44], [-11.1, 11.8, 20.74], [-7.46, 6.75, 20.74], [-7.88, 9.97, 22.27], [-10.13, 8.8, 21.81], [-10.88, 6.31, 23.14], [-9.22, 9.35, 23.27], [-8.44, 7.72, 23.33], [-9.88, 11.02, 23.22], [-10.56, 8.75, 24.25], [-8.28, 9.91, 24.84], [-6.78, 3.78, 7.26], [-5.57, 8.53, 7.26], [-1.36, 6.15, 8.61], [-4.45, 9.23, 8.44], [-3.62, 7.61, 8.47], [-8.72, 4.7, 8.47], [-5.56, 8.62, 9.75], [-6.79, 3.69, 9.75], [-2.62, 6.74, 10.96], [-9.73, 5.57, 10.96], [-5.49, 3.08, 12.15], [-3.77, 6.16, 12.22], [-7.85, 4.51, 12.2], [-4.5, 7.8, 12.2], [-9.74, 5.57, 13.46], [-2.61, 6.74, 13.46], [-6.74, 3.67, 14.59], [-5.61, 8.65, 14.59], [-1.36, 6.16, 15.84], [-7.9, 3.08, 15.84], [-3.71, 7.59, 15.84], [-8.63, 4.73, 15.84], [-5.61, 8.65, 17.09], [-6.74, 3.67, 17.09], [-2.61, 6.74, 18.22], [-9.74, 5.57, 18.22], [-5.5, 3.07, 19.46], [-3.76, 6.15, 19.47], [-7.86, 4.53, 19.43], [-4.51, 7.79, 19.46], [-9.74, 5.59, 20.72], [-2.6, 6.74, 20.7], [-6.91, 3.61, 21.62], [-5.65, 8.59, 21.78], [-6.2, 6.14, 23.05], [-4.46, 9.18, 23.02], [-3.74, 7.5, 23.01], [-8.64, 4.7, 23.1], [-5.57, 8.56, 24.25], [-6.56, 3.63, 23.99], [-12.96, 9.94, 7.26], [0.61, 2.37, 7.26], [-10.98, 6.15, 8.61], [-14.07, 9.23, 8.44], [-13.24, 7.61, 8.47], [0.9, 4.7, 8.47], [0.62, 2.46, 9.75], [-12.96, 9.85, 9.75], [-12.24, 6.74, 10.96], [-0.1, 5.57, 10.96], [-11.67, 9.23, 12.15], [-13.39, 6.16, 12.22], [1.78, 4.51, 12.2], [-14.12, 7.8, 12.2], [-0.11, 5.57, 13.46], [-12.23, 6.74, 13.46], [-12.91, 9.82, 14.59], [0.57, 2.49, 14.59], [-10.99, 6.16, 15.84], [1.73, 3.08, 15.84], [-13.34, 7.59, 15.84], [0.99, 4.73, 15.84], [0.57, 2.49, 17.09], [-12.91, 9.82, 17.09], [-12.23, 6.74, 18.22], [-0.11, 5.57, 18.22], [-11.66, 9.27, 19.49], [-13.4, 6.19, 19.48], [1.78, 4.52, 19.49], [-14.12, 7.83, 19.38], [-0.17, 5.55, 20.69], [-12.25, 6.82, 20.73], [-12.74, 9.86, 21.95], [0.81, 2.52, 21.63], [0.0, -0.02, 23.3], [-14.06, 9.27, 23.05], [-13.27, 7.63, 23.21], [0.97, 4.77, 22.95], [0.4, 2.48, 24.01], [-13.16, 9.92, 24.43], [-1.97, 3.78, 7.26], [-4.21, 2.37, 7.26], [-12.34, 12.31, 8.61], [-3.09, 3.07, 8.44], [-2.26, 1.45, 8.47], [-3.91, 4.7, 8.47], [-4.19, 2.46, 9.75], [-1.97, 3.69, 9.75], [-1.26, 0.59, 10.96], [-4.92, 5.57, 10.96], [-0.68, 3.08, 12.15], [1.05, 6.16, 12.22], [-3.04, 4.51, 12.2], [-3.13, 1.64, 12.2], [-4.93, 5.57, 13.46], [-1.25, 0.59, 13.46], [-1.93, 3.67, 14.59], [-4.25, 2.49, 14.59], [0.0, 0.0, 15.84], [-3.09, 3.08, 15.84], [-2.35, 1.43, 15.84], [-3.82, 4.73, 15.84], [-4.25, 2.49, 17.09], [-1.93, 3.67, 17.09], [-1.25, 0.59, 18.22], [-4.93, 5.57, 18.22], [-0.69, 3.06, 19.49], [1.03, 6.15, 19.49], [-3.03, 4.51, 19.49], [-3.17, 1.64, 19.5], [-4.9, 5.55, 20.74], [-1.31, 0.59, 20.77], [-2.18, 3.42, 22.04], [-4.49, 2.37, 22.46], [-1.47, 5.97, 23.1], [-3.19, 3.01, 23.51], [-2.56, 1.33, 23.62], [-3.95, 4.66, 23.41], [-4.21, 2.67, 25.09], [-1.93, 3.69, 24.5], [-3.55, 5.29, 48.01], [-3.71, 2.94, 48.68], [-4.89, 2.39, 46.59], [-1.83, 6.1, 46.5], [-3.19, 5.47, 44.51], [-3.6, 3.0, 44.55], [-4.91, 2.4, 42.55], [-1.84, 6.1, 42.55], [-3.19, 5.49, 40.58], [-3.59, 3.03, 40.58], [-4.91, 2.4, 38.6], [-1.84, 6.1, 38.6], [-3.19, 5.49, 36.62], [-3.59, 3.03, 36.62], [-4.91, 2.4, 34.65], [-1.84, 6.1, 34.64], [-3.19, 5.49, 32.67], [-3.59, 3.03, 32.67], [-4.92, 2.43, 30.67], [-1.86, 6.12, 30.67], [-3.15, 5.51, 28.63], [-3.57, 3.06, 28.68], [-5.01, 2.4, 26.79], [-1.91, 6.12, 26.57], [-5.33, 8.99, 48.01], [-5.49, 6.64, 48.68], [-6.67, 6.09, 46.59], [-7.06, 3.63, 46.5], [-4.97, 9.16, 44.51], [-5.38, 6.7, 44.55], [-6.69, 6.09, 42.55], [-7.07, 3.63, 42.55], [-4.96, 9.18, 40.58], [-5.37, 6.73, 40.58], [-6.69, 6.09, 38.6], [-7.07, 3.63, 38.6], [-4.96, 9.18, 36.62], [-5.37, 6.73, 36.62], [-6.69, 6.09, 34.65], [-7.07, 3.63, 34.64], [-4.96, 9.18, 32.67], [-5.37, 6.73, 32.67], [-6.69, 6.11, 30.7], [-7.1, 3.66, 30.71], [-4.96, 9.24, 28.7], [-5.32, 6.78, 28.73], [-7.06, 5.92, 27.28], [-7.16, 3.61, 26.69], [-12.34, 10.22, 48.01], [-12.5, 7.87, 48.68], [-13.68, 7.32, 46.59], [-10.62, 11.02, 46.5], [-11.98, 10.39, 44.51], [-12.39, 7.93, 44.55], [-13.7, 7.33, 42.55], [-10.63, 11.02, 42.55], [-11.97, 10.42, 40.58], [-12.37, 7.96, 40.58], [-13.7, 7.33, 38.6], [-10.63, 11.02, 38.6], [-11.97, 10.42, 36.62], [-12.37, 7.96, 36.62], [-13.7, 7.33, 34.65], [-10.63, 11.02, 34.64], [-11.97, 10.42, 32.67], [-12.37, 7.96, 32.67], [-13.69, 7.34, 30.7], [-10.64, 11.04, 30.68], [-11.94, 10.47, 28.65], [-12.29, 8.0, 28.74], [-14.04, 7.21, 27.3], [-10.78, 11.08, 26.55], [-10.56, 6.52, 48.01], [-7.27, 10.33, 48.68], [-8.45, 9.78, 46.59], [-8.84, 7.33, 46.5], [-10.2, 6.7, 44.51], [-10.61, 4.23, 44.55], [-8.47, 9.79, 42.55], [-8.85, 7.33, 42.55], [-10.19, 6.72, 40.58], [-10.6, 4.26, 40.58], [-8.47, 9.79, 38.6], [-8.85, 7.33, 38.6], [-10.19, 6.72, 36.62], [-10.6, 4.26, 36.62], [-8.47, 9.79, 34.65], [-8.85, 7.33, 34.64], [-10.19, 6.72, 32.67], [-10.6, 4.26, 32.67], [-8.47, 9.79, 30.64], [-8.88, 7.32, 30.66], [-10.18, 6.66, 28.65], [-10.65, 4.21, 28.57], [-8.76, 9.65, 26.72], [-9.01, 7.18, 26.55], [-1.77, 1.6, 48.01], [1.52, 5.41, 48.68], [0.34, 4.86, 46.59], [-0.05, 2.4, 46.5], [-1.41, 1.77, 44.51], [1.63, 5.46, 44.55], [0.32, 4.86, 42.55], [-0.06, 2.4, 42.55], [-1.41, 1.8, 40.58], [1.64, 5.49, 40.58], [0.32, 4.86, 38.6], [-0.06, 2.4, 38.6], [-1.41, 1.8, 36.62], [1.64, 5.49, 36.62], [0.32, 4.86, 34.65], [-0.06, 2.4, 34.64], [-1.41, 1.8, 32.67], [1.64, 5.49, 32.67], [0.3, 4.87, 30.72], [-0.07, 2.41, 30.73], [-1.44, 1.81, 28.78], [1.66, 5.49, 28.74], [-0.05, 4.68, 27.22], [-0.22, 2.3, 26.74]], "largest_force_eV_per_A": 0.1}, "run_times": ["structure search with the learned potential PET-MAD and D3 (280 atoms): 927 s on 16 vCPUs (Intel Xeon).", "r²SCAN+rVV10 potentials and edges of a bulk crystal in our DFT code, 2 runs (4 to 8 atoms): 5 to 7 s each on 16 vCPUs (AMD EPYC, Intel Xeon).", "HSE06 band edges of a bulk crystal in our DFT code, 2 runs (4 to 8 atoms): 9 to 10 s each on 16 vCPUs (AMD EPYC, Intel Xeon).", "r²SCAN+rVV10 relaxation of a slab in our DFT code, 5 runs (120 to 280 atoms): 170 to 3,658 s each on 16 vCPUs (AMD EPYC, Intel Xeon).", "r²SCAN+rVV10 single point of a slab in our DFT code, 2 runs (280 atoms): 324 to 482 s each on 60 vCPUs (Intel Xeon).", "r²SCAN+rVV10 single point of a slab in our DFT code, 3 runs (120 to 160 atoms): 146 to 200 s each on 16 vCPUs (AMD EPYC, Intel Xeon)."]}